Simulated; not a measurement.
{"film": "amorphous In–Ga oxide (In:Ga = 1:1)", "defect": "one added O", "series": "Added O atoms in amorphous In–Ga oxide (In:Ga = 1:1), from site to site", "method": "Plane-wave PAW DFT in our DFT code, at the one k-point (¼, ¼, ¼) and at the film's own fixed lattice. r²SCAN found the structures, with the middle of a smooth cutoff at 330 eV in the searches and then at 540 eV. HSE06, DD-PBE0 and HISS are single points at those structures, at 510 eV. DD-PBE0 has 1/ε∞ = 0.275 of exact exchange, by the film's calculated ε∞, and HISS is a double range-separated hybrid. An even number of electrons was relaxed without spin, and then tested for a lower magnetic state in r²SCAN, but in the hybrids only at a peroxide's saddles with a narrow gap. \"HSE06, relaxed\" is no single point, but has each structure converged again in HSE06. At each charge DFT relaxed starting structures about the site. Where a first round of those gave a form of the wanted sort, with an even number of electrons, a learned potential proposed more. The lowest form of that sort was taken, which needn't be the lowest in the cell. Where hops were searched, it then settled, step by step, into any lower minimum that it reaches with its charge kept, either over less than 0.2 eV or, if that minimum is no hop away, by a way no higher than its lowest hop. The film wasn't annealed about it. At −2 the added O is an oxide ion like the rest, and is taken to be the one that is left over when all O are matched to the perfect film's sites by the least movement. At 0 two O are bonded, as a peroxide. The first starts lay within about 3.5 Å of the chosen O, and were followed wherever they relaxed to. The charge −1, which has one hole within 4.2 Å of the added O, was searched from their forms. A single hole counts as trapped if two atoms have at least 0.45 of its spin in r²SCAN, by Hirshfeld's moments. r²SCAN tends to spread a hole, and to distort the film too little about it. It may find none where a hybrid would, and the hybrids' single points may bind one too weakly. That, or a missed form, would make the correlation energy U too low. So a hole was also relaxed in HSE06 directly, with the metals pushed back from one O near the defect, and the spin set there. It began from r²SCAN's lowest minimum, or from the form with no hole, and r²SCAN's starts may include its result. In \"HSE06, relaxed\", levels and comparisons between sites take the lower of the two forms, unless that hole went over 4.2 Å away. Where it's over 0.1 eV the lower, those comparisons leave out the other methods' values that involve this charge, as a film's means always do. They leave out those values in every method where HSE06's hole didn't stay at the defect, and r²SCAN's lies over 0.2 eV above one that spread or went elsewhere. A hop moves the defect by over 1.5 Å, or changes which anions are bonded to each other. It keeps its charge all the way, and in r²SCAN has a barrier back of at least 0.15 eV. Ways on which the charge leaves for a band weren't aimed at, and don't count. An oxide ion often moves by pushing on the next, so any O within 3 Å of it may make that move. But where the spare's own place moves no more than 1.5 Å, it's called a rearrangement, and isn't ranked among the ion's hops. A peroxide's paths were searched without spin, so a lower one on which its two holes part would be missed. A hop's barrier is r²SCAN's highest saddle over the start, with no zero-point energy or correction for images. Where it has several, those within 0.1 eV of that one were tested too, and some lower ones, as where its prefactor is large. So was every saddle at which a peroxide's bond is over 1.6 Å long, or shared with a third O, as the hybrids raise those. Its rate adds the waiting time over any of them that lengthens the wait by a quarter or more in some method. An untested one may still be the slowest. A rate is along that one way, and counts no time in any minimum but the start. A hop's end may fall further. A single hop may be undone, so these aren't the activation energies of diffusion. Climbing-image nudged elastic bands (NEBs) ran towards the likeliest neighbouring minima. A saddle was sought at each hump, and any that converged was relaxed down both sides, until saddles, or NEBs with no hump, joined the two ends, or a few rounds had run. The lowest hops found are given, with each sort of end in turn. Rates are from harmonic transition-state theory with quantum modes and no thermal expansion, times Skodje and Truhlar's tunnelling factor for a parabolic barrier. A prefactor is one saddle's rate divided by exp(−barrier/kT), so it includes the zero-point energy, which the barrier leaves out. Every method's rate has r²SCAN's prefactor, in which any other mode within 15 cm⁻¹ of zero counts as 15. The modes are the whole cell's, at the lower cutoff. Structures and charges are r²SCAN's. A way that was still unjoined after a few rounds of NEBs was dropped, unless those put it under every joined hop, in which case more were run. In, Ga and Zn count as bonded to O, F or N within 2.65, 2.35 and 2.5 Å, and to Cl within 0.35 more. Two anions are bonded within 2.1 Å, or 2.3 with Cl. A metal's count of O leaves out an added O₂. Its bond to O is broken or made if it passes that length by 0.15 Å on both sides.", "film's_making": "The film is modelled by 8 cubic, periodic and stoichiometric cells of 180 atoms, with no surface and no hydrogen of their own. A learned potential cooled each from a melt, at 10 K/ps from 1,900 to 700 K, at no pressure. r²SCAN relaxed the cells to zero pressure, though a cube keeps a shear stress of about 1 GPa, and aged them: it put a vacancy (neutral, and +2) or a proton at each O, or a hydride beside each metal atom, relaxed, undid that and relaxed again, and kept any form that was over 0.04 eV lower with no O–O or metal–metal bond. A wider search can still find lower ones. A sputtered or ALD film isn't made so, and its structure may differ.", "known_errors": "At 14 sites of seven such defects in two compositions, r²SCAN's search was repeated with about twice the starts and paths. Two, of F and Cl in an O's place, found lower starts and hadn't ended. Of the others' 14 lowest barriers, eight stayed within 0.05 eV, and six fell, by 3 to 23%, so a lower hop is often missed. Converged again in cells four times as large, in r²SCAN at the lower cutoff, 13 barriers moved by 0.06 eV (root mean square; 4% of their mean), and one of them by about 20%. Another, which moves 26 atoms, didn't converge there. At the same structures, 94 r²SCAN barriers, none of them O₂'s, differed in VASP by 0.05 eV (root mean square; 4% of their mean), and the oxide ion's by 9%. Against the RPA at the same structures, 131 barriers of F, Cl, N₂ and the oxide ion differed by 8% in r²SCAN, 4% in HSE06, 5% in DD-PBE0 and 14% in HISS (root mean squares, over their mean of 1.3 eV). But 31 of a peroxide were on average 5% under the RPA's in r²SCAN, and 28% over it in HSE06, 33% in DD-PBE0 and 55% in HISS. These defects' prefactors weren't tested, and nor was the harmonic approximation.", "lab_check": "We know of no measured barrier or rate that is surely this defect's, so these values are unchecked.", "cell": {"atoms": "In36 Ga36 O108", "side_Å": 13.23, "film's_density_g/cm³": 6.02}, "site": "cell 6, site 76, an O that was chosen at random, apart from its cell's others", "charges": [{"charge": "−2", "start": {"it_is": "an oxide ion", "its_anions": [{"atom": "O", "its_metals_(and_how_many_O_each_has)": "Ga at 1.84 Å (5 O), Ga at 1.88 Å (5 O), In at 2.23 Å (6 O)", "Bader_charge_e": -1.31}]}, "other_charges'_lowest_forms,_with_electrons_at_the_conduction_edge": {"0": {"away_Å": 3.4, "over_this_start,_with_that_move_but_no_barrier_eV": {"r²SCAN": 1.16, "HSE06": 1.42, "DD-PBE0": 2.22, "HISS": 2.2, "HSE06, relaxed": 1.48}}, "−1": {"away_Å": 4.1, "over_this_start,_with_that_move_but_no_barrier_eV": {"r²SCAN": 0.61, "HSE06": 0.87, "DD-PBE0": 1.28, "HISS": 1.3, "HSE06, relaxed": 0.89}}}, "search": "22 relaxations at neighbouring places, 17 NEBs and 15 saddles, some of which may be the same", "hops": [{"hop": "the spare oxide ion moves on", "the_spare's_place_moves,_whichever_O_takes_it,_by_Å": 3.89, "saddles_on_the_way": 1, "film's_change": {"furthest_move": "O by 1.53 Å", "move_over_0.5_Å": "5 O and 1 Ga", "bonds_broken": "1 In–O and 4 Ga–O", "bonds_made": "2 Ga–O"}, "saddle": {"its_unstable_mode_moves_most": "O", "moving_O's_metals": "Ga at 1.87 Å (5 O), Ga at 1.95 Å (5 O)", "atoms_within_3.5_Å_of_the_moving_O_xyz": "O 0.00 0.00 0.00; Ga 1.53 -1.01 -0.40; Ga -1.07 -1.43 0.78; Ga -0.90 1.15 -2.04; O -1.84 0.08 1.79; O -2.34 0.48 -1.05; O 0.57 -2.46 0.66; Ga -2.05 1.56 0.46; O 2.36 0.53 -1.06; In 0.06 1.26 2.49; O -1.83 -2.27 -0.82; O 1.21 -2.08 -1.93; O 2.07 1.39 1.85; Ga 2.54 1.90 0.14; O -0.92 2.72 1.43; O -1.28 2.75 -1.10", "imaginary_wavenumber_cm⁻¹": 140}, "end": {"it_is": "an oxide ion", "its_anions": [{"atom": "O", "its_metals_(and_how_many_O_each_has)": "Ga at 1.90 Å (5 O), Ga at 2.01 Å (5 O), In at 2.14 Å (5 O)", "Bader_charge_e": -1.33}]}, "end_over_the_start_eV": {"r²SCAN": 0.29, "HSE06": 0.4, "DD-PBE0": 0.42, "HISS": 0.5, "HSE06, relaxed": 0.4}, "barrier_eV": {"r²SCAN": 0.66, "HSE06": 0.76, "DD-PBE0": 0.78, "HISS": 0.87, "HSE06, relaxed": 0.76}, "barrier's_range_across_methods": {"eV": 0.21, "percent_of_their_mean": 27}, "zero-point_change_eV": -0.03, "rates": {"100 °C": {"prefactor_THz": 7.2, "log10_of_the_rate_per_second": {"r²SCAN": 3.9, "HSE06": 2.6, "DD-PBE0": 2.4, "HISS": 1.1, "HSE06, relaxed": 2.7}, "range_in_decades": 2.8}, "250 °C": {"prefactor_THz": 6.5, "log10_of_the_rate_per_second": {"r²SCAN": 6.4, "HSE06": 5.5, "DD-PBE0": 5.3, "HISS": 4.4, "HSE06, relaxed": 5.5}, "range_in_decades": 2.0}, "400 °C": {"prefactor_THz": 6.2, "log10_of_the_rate_per_second": {"r²SCAN": 7.8, "HSE06": 7.1, "DD-PBE0": 7.0, "HISS": 6.3, "HSE06, relaxed": 7.1}, "range_in_decades": 1.6}}}, {"hop": "the spare oxide ion moves on", "the_spare's_place_moves,_whichever_O_takes_it,_by_Å": 3.21, "saddles_on_the_way": 3, "film's_change": {"furthest_move": "O by 2.66 Å", "move_over_0.5_Å": "6 O and 1 Ga", "bonds_broken": "1 In–O and 7 Ga–O", "bonds_made": "2 In–O and 4 Ga–O"}, "saddle": {"its_unstable_mode_moves_most": "O", "moving_O's_metals": "Ga at 1.84 Å (4 O), Ga at 1.94 Å (5 O), Ga at 2.32 Å (5 O)", "atoms_within_3.5_Å_of_the_moving_O_xyz": "O 0.00 0.00 0.00; Ga 0.10 1.00 -1.54; Ga -1.07 1.24 1.04; Ga -0.42 -1.64 1.59; O -0.64 2.40 -0.53; O -2.03 -1.53 0.70; O -0.85 -0.06 2.57; Ga 2.38 -1.35 0.04; O 2.71 0.35 -0.52; In -1.92 -1.53 -1.49; O 1.30 -2.23 1.27; O -1.08 0.03 -2.71; O -0.08 2.51 2.01; O -0.62 -3.06 -1.10; O 1.32 1.22 -2.88; O 2.01 -2.29 -1.50; O -2.92 1.26 1.31", "imaginary_wavenumber_cm⁻¹": 58}, "end": {"it_is": "an oxide ion", "its_anions": [{"atom": "O", "its_metals_(and_how_many_O_each_has)": "Ga at 1.82 Å (4 O), In at 2.24 Å (6 O), In at 2.26 Å (6 O)", "Bader_charge_e": -1.29}]}, "end_over_the_start_eV": {"r²SCAN": 0.66, "HSE06": 0.56, "DD-PBE0": 0.56, "HISS": 0.49, "HSE06, relaxed": 0.56}, "barrier_eV": {"r²SCAN": 0.83, "HSE06": 0.77, "DD-PBE0": 0.77, "HSE06, relaxed": 0.77}, "barrier's_range_across_methods": {"eV": 0.13, "percent_of_their_mean": 17}, "zero-point_change_eV": 0.01, "other_saddles_that_slow_it": [{"over_r²SCAN's_highest_eV": {"r²SCAN": -0.14, "HSE06": -0.02, "DD-PBE0": 0.0, "HISS": 0.17}, "imaginary_wavenumber_cm⁻¹": 99, "zero-point_change_eV": -0.03, "prefactor_THz": {"100 °C": 18.0, "250 °C": 16.0, "400 °C": 16.0}}, {"over_r²SCAN's_highest_eV": {"r²SCAN": -0.17, "HSE06": -0.02, "DD-PBE0": 0.01, "HISS": 0.16}, "imaginary_wavenumber_cm⁻¹": 140, "zero-point_change_eV": -0.03, "prefactor_THz": {"100 °C": 7.2, "250 °C": 6.5, "400 °C": 6.2}}], "rates": {"100 °C": {"prefactor_THz": 6.5, "log10_of_the_rate_per_second": {"r²SCAN": 1.5, "HSE06": 2.1, "DD-PBE0": 2.0, "HISS": 0.9, "HSE06, relaxed": 2.2}, "range_in_decades": 1.2}, "250 °C": {"prefactor_THz": 7.6, "log10_of_the_rate_per_second": {"r²SCAN": 4.8, "HSE06": 5.1, "DD-PBE0": 5.0, "HISS": 4.3, "HSE06, relaxed": 5.1}, "range_in_decades": 0.9}, "400 °C": {"prefactor_THz": 8.2, "log10_of_the_rate_per_second": {"r²SCAN": 6.6, "HSE06": 6.7, "DD-PBE0": 6.7, "HISS": 6.1, "HSE06, relaxed": 6.8}, "range_in_decades": 0.7}}, "notes": ["Its rates count the other saddles given too, while the barrier and the prefactor beside them are those of r²SCAN's highest alone. A height over it is from single points at both saddles, as the search left them, with spin tested only at a narrow gap. Relaxed HSE06 takes HSE06's."]}], "barriers_of_the_other_hops_that_were_found,_in_r²SCAN_at_the_lower_cutoff_eV": [1.07], "notes": ["r²SCAN's search also met a minimum 0.60 eV under the start, with the defect 5.2 Å away and 9 of the atoms moved by over 0.5 Å.", "In r²SCAN, another charge's lowest form lies under the top of every hop that was found, so it may sooner change its charge. Doing so in place may take more."]}, {"charge": "0", "start": {"it_is": "a peroxide ion", "bonds": ["O–O at 1.519 Å"], "its_anions": [{"atom": "O", "its_metals_(and_how_many_O_each_has)": "Ga at 1.92 Å (4 O), Ga at 2.08 Å (6 O), In at 2.56 Å (6 O)", "Bader_charge_e": -0.74}, {"atom": "O", "its_metals_(and_how_many_O_each_has)": "Ga at 2.07 Å (6 O), In at 2.12 Å (6 O)", "Bader_charge_e": -0.69}]}, "other_charges'_lowest_forms,_with_electrons_at_the_conduction_edge": {"−1": {"away_Å": 1.4, "over_this_start,_with_that_move_but_no_barrier_eV": {"r²SCAN": -0.55, "HSE06": -0.55, "DD-PBE0": -0.94, "HISS": -0.9, "HSE06, relaxed": -0.59}}, "−2": {"away_Å": 3.4, "over_this_start,_with_that_move_but_no_barrier_eV": {"r²SCAN": -1.16, "HSE06": -1.42, "DD-PBE0": -2.22, "HISS": -2.2, "HSE06, relaxed": -1.48}}}, "search": "36 relaxations at neighbouring places, 19 NEBs and 23 saddles, some of which may be the same", "hops": [{"hop": "the O–O bond passes to another pair of O", "saddles_on_the_way": 1, "film's_change": {"furthest_move": "O by 0.82 Å", "move_over_0.5_Å": "1 O and 1 In", "bonds_broken": "1 In–O", "bonds_made": "1 In–O"}, "saddle": {"its_unstable_mode_moves_most": "O", "bonds": ["O–O at 1.866 Å", "O–O at 2.055 Å"], "its_anions": [{"atom": "O", "its_metals_(and_how_many_O_each_has)": "Ga at 1.98 Å (4 O), Ga at 2.11 Å (5 O), In at 2.30 Å (5 O)", "Bader_charge_e": -0.99}, {"atom": "O", "its_metals_(and_how_many_O_each_has)": "Ga at 1.94 Å (4 O), Ga at 2.17 Å (6 O), In at 2.54 Å (6 O)", "Bader_charge_e": -0.71}, {"atom": "O", "its_metals_(and_how_many_O_each_has)": "Ga at 1.94 Å (6 O), In at 2.08 Å (6 O), Ga at 2.16 Å (5 O)", "Bader_charge_e": -1.05}], "moving_O's_metals": "Ga at 1.94 Å (4 O), Ga at 2.17 Å (6 O), In at 2.54 Å (6 O)", "atoms_within_3.5_Å_of_the_moving_O_xyz": "O 0.00 0.00 0.00; O -1.53 0.18 1.05; Ga 1.42 0.50 1.22; O 1.15 -0.51 -1.62; Ga -0.04 -1.91 -1.03; In -0.01 1.07 -2.31; O -1.81 -1.37 -1.33; O 1.07 -0.77 2.50; Ga -2.74 0.13 -0.68; O -0.54 -2.68 0.77; O 1.14 2.44 -1.07; O -1.94 1.52 -1.60; O 0.89 2.18 1.80; Ga -1.83 -1.68 1.66; O 1.80 -2.57 -0.32; O 3.16 0.19 0.74; In -1.25 2.12 2.26; In 1.43 -2.68 1.73", "imaginary_wavenumber_cm⁻¹": 285}, "end": {"it_is": "a peroxide ion", "bonds": ["O–O at 1.503 Å"], "its_anions": [{"atom": "O", "its_metals_(and_how_many_O_each_has)": "Ga at 2.01 Å (4 O), Ga at 2.16 Å (5 O)", "Bader_charge_e": -0.75}, {"atom": "O", "its_metals_(and_how_many_O_each_has)": "Ga at 1.95 Å (4 O)", "Bader_charge_e": -0.69}]}, "end_over_the_start_eV": {"r²SCAN": 0.5, "HSE06": 0.55, "DD-PBE0": 0.57, "HISS": 0.65, "HSE06, relaxed": 0.54}, "barrier_eV": {"r²SCAN": 0.86, "HSE06": 1.31, "DD-PBE0": 1.4, "HISS": 1.74, "HSE06, relaxed": 1.31}, "barrier's_range_across_methods": {"eV": 0.88, "percent_of_their_mean": 66}, "zero-point_change_eV": -0.05, "rates": {"100 °C": {"prefactor_THz": 54.0, "log10_of_the_rate_per_second": {"r²SCAN": 2.1, "HSE06": -4.0, "DD-PBE0": -5.1, "HISS": -9.7, "HSE06, relaxed": -3.9}, "range_in_decades": 11.8}, "250 °C": {"prefactor_THz": 43.0, "log10_of_the_rate_per_second": {"r²SCAN": 5.3, "HSE06": 1.0, "DD-PBE0": 0.2, "HISS": -3.1, "HSE06, relaxed": 1.0}, "range_in_decades": 8.4}, "400 °C": {"prefactor_THz": 39.0, "log10_of_the_rate_per_second": {"r²SCAN": 7.1, "HSE06": 3.8, "DD-PBE0": 3.1, "HISS": 0.6, "HSE06, relaxed": 3.8}, "range_in_decades": 6.6}}}], "barriers_of_the_other_hops_that_were_found,_in_r²SCAN_at_the_lower_cutoff_eV": [0.88, 1.54, 1.56, 1.83, 2.09], "notes": ["In r²SCAN, HSE06, DD-PBE0, HISS and relaxed HSE06, another charge's lowest form lies under the top of every hop that was found, so it may sooner change its charge in a film that has free electrons. Doing so in place may take more."]}], "note_on_the_runs": "A run of rough relaxations has up to four, with the time of all and the steps of the longest.", "run_times": ["rough r²SCAN relaxations of a search, in our DFT code, 15 runs (181 atoms): 519 to 1,986 s each on 4 vCPUs (AMD EPYC, Intel Xeon).", "rough r²SCAN bands, with their saddles and descents, in our DFT code, 36 runs (181 atoms): 219 to 8,058 s each on 4 vCPUs (AMD EPYC, Intel Xeon).", "r²SCAN saddle search and single point, in our DFT code, 3 runs (181 atoms): 364 to 580 s each on 8 vCPUs (AMD EPYC, Intel Xeon).", "single points in HSE06, DD-PBE0, HISS, with the search for lower states, in our DFT code, 6 runs (181 atoms): 40 to 87 s each on one H100.", "HSE06 saddle search and single point, in our DFT code, 3 runs (181 atoms): 32 to 44 s each on one H100.", "r²SCAN relaxation and single point, in our DFT code, 3 runs (181 atoms): 211 to 246 s each on 8 vCPUs (AMD EPYC).", "HSE06 relaxation and single point, in our DFT code, 3 runs (181 atoms): 25 to 28 s each on one H100.", "the whole cell's rough r²SCAN force constants, by finite differences, in our DFT code, 6 runs (181 atoms): 219 to 278 s each on one H100.", "single points in r²SCAN, HSE06, DD-PBE0, HISS, with the search for lower states, in our DFT code, 3 runs (181 atoms): 43 to 52 s each on one H100."]}